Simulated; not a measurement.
{"formula": "BaCmCl5", "space_group": "C2/c", "property": "magnetic ordering temperature, exchange couplings and magnons", "method": {"name": "r²SCAN+rVV10 fit to collinear orders' energies, with a classical Monte Carlo", "program": "The DFT code and UppASD 6.0.2", "known_error": "Our tests had too few crystals with such spins to give its error."}, "notes": ["These values belong to the calculated collinear order, which may well not be the real one, and another order would have others.", "The couplings are from the energies of collinear orders, with the relaxed crystal held. 15 runs were made, in cells of up to 28 atoms. The k-meshes have 12 to 36 points.", "The Curie–Weiss temperature is much rougher than an ordering temperature, and can have the wrong sign where couplings compete.", "With the same couplings, quantum spins S would have mean-field and Curie–Weiss temperatures (S + 1)/S times as large as these classical ones.", "The remaining notes are on the crystal's structure and ground state.", "Nearly all the compounds of Cm from which the hull is built are copies of like elements' compounds, so a missing competing phase is likelier than usual.", "The gap of a halide in r²SCAN+rVV10 is typically 25 to 35% too narrow, by our tests.", "With spin–orbit coupling a gap in r²SCAN+rVV10 is usually too narrow, so it needn't be nearer the real one than the gap without.", "r²SCAN+rVV10 can choose the wrong magnetic order, or give one to a crystal that really has none."], "caution": "Some of these results are doubtful; see the notes after them.", "values": {"curie_temperature_K": null}, "structure": {"cell": {"a": 5.514, "b": 19.308, "c": 6.852, "beta": 92.94}, "sites": [["Ba", "4e", 0, 0.1727, 0.25], ["Cm", "4e", 0, 0.422, 0.25], ["Cl", "4e", 0, 0.8707, 0.25], ["Cl", "8f", 0.007, 0.3096, 0.9945], ["Cl", "8f", 0.2465, 0.4667, 0.5999]], "relaxed_in": "r²SCAN+rVV10", "starting_structure": "a guess, made by putting other elements into another crystal's structure, with its cell estimated from like compounds, by learned potentials and a fit to DFT's volumes"}, "ground_state": {"method": "r²SCAN+rVV10", "program": "dft", "energy_above_hull_meV_per_atom": 0, "magnetic_order": "ferromagnetic", "kind_of_order_is_decided_in_this_method": false}, "notes_on_the_results": {"notes": ["Because of the f moments of Cm, none of the figures below is given as a value.", "They are fitted to E = −Σ J e·e over pairs of unit vectors, so a positive J favours parallel spins. There are 7 couplings, out to 8.6 Å, which take in those of longer bonds. Of the couplings, 2 are too small to tell from none, and taken as none. The fit has no separate term for one bond within that reach, at 7.29 Å, so its coupling is either missing or taken in by others. The fit misses the energies by 0.00 meV per spin, where those energies span 0.26 meV per spin. The spins are Cm 7.0 μB, by the orders' net moments. Spin–orbit coupling is left out, and the functional describes the f moments of Cm badly, so what follows may be far from the truth. One of the orders lies 0.08 meV per spin below the calculated order.", "The chief couplings in meV, each with the first atom's number of such neighbours: Cm–Cm +0.11 (2 at 4.56 Å), −0.02 (2 at 5.51 Å), +0.01 (2 at 6.85 Å), −0.02 (2 at 7.02 Å), 0.00 (2 at 8.57 Å).", "All of one atom's couplings add up to: Cm +0.15 meV.", "Cooled in UppASD, the model ends in a spiral or canted state, 0.08 meV per spin below this order. That gain is 50.6% of the cooled state's energy. In that state the Cm–Cm pairs at 5.51 Å that are parallel in this order have a mean cosine of −1.00, and the Cm–Cm pairs at 7.02 Å that are parallel in this order have a mean cosine of −1.00.", "In a classical Monte Carlo (UppASD) the cooled state orders at 0.48 K, against 1.2 K in mean field. That state isn't the collinear order that was calculated. In one direction its order has next to no stiffness, since its layers or chains are hardly coupled or since couplings cancel, and a lone layer or chain of such spins never quite orders. So the Monte Carlo's figure is only an estimate: the temperature at which the order spreads across the finite sample that was simulated, or across one of its layers. Whether and where the real crystal orders would depend on its anisotropy and on quantum fluctuations, which are left out. The Curie–Weiss temperature is +0.58 K for these classical spins.", "The remaining notes are on the crystal's structure and ground state.", "The magnetic order is undecided, since the lowest states are too close to rank with confidence.", "The gap depends on the order: in r²SCAN+rVV10 and on the same k-points, another state, with opposed spins and no net moment, has a gap that is 0.11 eV wider."]}, "run_times": {"this_property": ["r²SCAN+rVV10 single point, 15 runs (spin-polarised): from 27 s (14 atoms, 36 k-points) to 1.9 min (28 atoms, 18 k-points) on 16 vCPUs (Intel Xeon), summing to 14 min.", "UppASD, classical Heisenberg Monte Carlo temperature scan with the model's ground state (2 spins and 10 couplings per cell, supercells of some thousands of spins): 41 s on 16 vCPUs (Intel Xeon).", "Together these used 3.9 vCPU-hours."]}}